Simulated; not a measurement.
{"formula": "Fr2Cd2Te3", "space_group": "C2/m", "property": "band gap", "method": {"name": "HSE06, without phonons or spin–orbit coupling, but for the values that name the coupling", "program": "dft", "known_error": "In our tests on 150 semiconductors to which it gave 1 to 4 eV, HSE06 missed the measured gap by 0.3 eV on average, and was up to about 1 eV too narrow in ionic ones."}, "notes": ["The change that spin–orbit coupling makes to the gap is from HSE06 made self-consistent with it.", "In our tests on 16 gaps under 4 eV, HSE06 with the coupling was 0.2 eV narrower than measured on average, and it can be 1 eV narrower in an ionic crystal.", "Coordinates of k are in the reciprocal axes of the conventional cell.", "The remaining notes are on the crystal's structure and ground state.", "Nearly all the compounds of Fr from which the hull is built are copies of like elements' compounds, so a missing competing phase is likelier than usual."], "structure": {"cell": {"a": 16.635, "b": 4.711, "c": 9.672, "beta": 129.25}, "sites": [["Fr", "4i", 0.435, 0, 0.2174], ["Cd", "4i", 0.1984, 0, 0.3254], ["Te", "2a", 0, 0, 0], ["Te", "4i", 0.1828, 0, 0.612]], "relaxed_in": "r²SCAN+rVV10", "starting_structure": "a guess, made by putting other elements into a known structure and scaling its cell"}, "values": {"band_gap_eV": 1.65, "gap_type": "direct", "valence_top_at": "Γ", "conduction_bottom_at": "Γ", "least_direct_gap_eV": 1.65, "band_gap_with_spin_orbit_eV": 1.48, "least_direct_gap_with_spin_orbit_eV": 1.48}, "ground_state": {"method": "r²SCAN+rVV10", "program": "dft", "energy_above_hull_meV_per_atom": 56, "band_gap_eV": 1.24, "band_gap_with_spin_orbit_eV": 1.12, "magnetic_order": "none"}, "notes_on_the_results": {"notes": ["The valence bands are as high at the zone-boundary point k = (0, 0, 0.5), to within 0.01 eV."]}, "run_times": {"this_property": ["HSE06 single point with band energies (7 atoms, 72 k-points, bands at 6 k-points): 32 s on 32 vCPUs (Intel Xeon).", "HSE06 single point with band energies (7 atoms, 24 k-points, bands at 2 k-points): 22 s on 16 vCPUs (Intel Xeon).", "HSE06+SOC single point with band energies (7 atoms, 24 k-points, bands at 2 k-points): 7.5 min on 32 vCPUs (Intel Xeon).", "Together these used 4.4 vCPU-hours."]}}